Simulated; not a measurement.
{"formula": "Nb3Ru4Cu", "space_group": "I4/mmm", "property": "orbital make-up of the electronic states", "method": {"name": "r²SCAN, with Löwdin's projections of the states", "program": "our DFT code", "known_error": "In our tests on 61 crystals, our DFT code and VASP agreed within 0.05 eV on a centre and 1 point on a share nine times in ten, but another choice of orbitals often changes a share by 10 to 60% of itself, and typically moves a centre by 0.1 eV, or by 0.3 for an early metal's d and 0.7 for a metal's p."}, "notes": ["Our DFT code projects the states on free atoms' orbitals, made orthogonal by Löwdin's method, and our own script averages over energy, so counts and shares are approximate.", "A shell's centre is the mean energy of the middle 80% of its filled states, over all its element's atoms, and its marks are the means around their 10% and 90% points. Its count includes its share of the bonds, so a formally empty shell has one too.", "Energies are from the Fermi level, and states are counted down to −12 eV, or −17 for Nb 4d. A shell may have gaps between its marks, so its centre is a mean and needn't be a level. Weight in a distant band can pull a mark far out, and the centre too.", "Densities of states are of both spins, and are converged to about 5%, except beside narrow peaks and in dips. Those at the Fermi level are averaged over about 0.1 eV, so beside a steep edge they take in its tail.", "The rest of the states lies in shells that aren't named, such as most elements' outer s, or in no orbital, as between the atoms. Most metals' empty p shells aren't projected on, so their neighbours' counts and shares take in part of that weight."], "structure": {"cell": {"a": 4.421, "c": 12.297}, "sites": [["Nb", "2a", 0, 0, 0], ["Nb", "4e", 0, 0, 0.2595], ["Ru", "8g", 0, 0.5, 0.1263], ["Cu", "2b", 0, 0, 0.5]], "relaxed_in": "r²SCAN", "starting_structure": "a guess, made by putting other elements into another crystal's structure, and relaxing or resizing it with learned potentials"}, "values": {"filled_shells": {"Nb 4d": {"electrons_per_atom": 4.0, "centre_eV": -3.54, "lower_mark_eV": -5.3, "upper_mark_eV": -1.2}, "Ru 4d": {"electrons_per_atom": 7.3, "centre_eV": -3.22, "lower_mark_eV": -5.1, "upper_mark_eV": -1.3}, "Cu 3d": {"electrons_per_atom": 9.7, "centre_eV": -2.68, "lower_mark_eV": -4.2, "upper_mark_eV": -1.3}}, "states_at_the_fermi_level_per_eV_per_atom": 0.26, "mean_states_per_eV_per_atom_in_ranges_from_the_fermi_level": {"−1.5 to 0 eV": 0.65, "−0.3 to 0 eV": 0.16, "0 to 0.3 eV": 0.44, "0 to 1.5 eV": 1.13}, "shares_at_the_fermi_level_percent": {"Nb 4d": 48, "Ru 4d": 35, "Cu 3d": 4, "the rest": 13}, "states_at_the_fermi_level_per_eV_per_atom_of_its_element": {"Nb 4d": 0.33, "Ru 4d": 0.18, "Cu 3d": 0.081}}, "ground_state": {"method": "r²SCAN", "program": "our DFT code", "energy_above_hull_meV_per_atom": 0, "magnetic_order": "none"}, "notes_on_the_results": {"notes": ["Within 1.5 eV of the Fermi level the density of states, per eV and atom and averaged over about 0.1 eV, is highest (1.49) at +0.70 eV. Within 1.5 eV of the Fermi level it is lowest (0.14) at −0.20 eV."]}, "run_times": {"this_property": ["Our DFT code, r²SCAN single point with density of states (8 atoms, 9×9×9 k-mesh, 16×16×16 k-mesh for the density of states): 21 s on 16 vCPUs (AMD EPYC)."]}}